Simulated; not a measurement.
{"formula": "Ba2RhTaO6", "space_group": "P6_3/mmc", "property": "infrared spectrum", "method": {"name": "r²SCAN, from the harmonic vibrations at Γ and the Born charges", "program": "dft", "known_error": "In our tests of r²SCAN on 200 measured infrared and Raman lines of 41 crystals, half of the frequencies were within 1.6% and nine in ten within 7%, soft ones worst, but no intensity was compared with a measurement."}, "notes": ["Only a few kinds of bond are examined in naming a mode's motion, so it may also stretch others.", "The lines are at their harmonic, transverse frequencies. Stability away from Γ wasn't calculated. Intensities are areas, averaged over directions and for a mole of the formula as it's written. A relative one has the largest as 100, and is null where symmetry forbids the line. Brackets give the direction of the field that is absorbed. Only the main shares of the kinetic energy are given.", "The values leave out spin–orbit coupling.", "The remaining notes are on the crystal's structure and ground state.", "In our tests on compounds of Rh, Ir, Pd, Pt or Au with oxygen or a halogen, the gap in r²SCAN was typically 30 to 50% narrower than HSE06's, which may itself be too wide."], "caution": "Some of these results are doubtful; see the notes after them.", "structure": {"cell": {"a": 5.759, "c": 19.156}, "sites": [["Ba", "2a", 0, 0, 0], ["Ba", "2c", "1/3", "2/3", 0.25], ["Ba", "4f", "1/3", "2/3", 0.6399], ["Rh", "4e", 0, 0, 0.1795], ["Ta", "4f", "1/3", "2/3", 0.0627], ["O", "6g", 0.5, 0, 0], ["O", "6h", 0.8487, 0.6974, 0.25], ["O", "12k", 0.1716, 0.3432, 0.1186]], "relaxed_in": "r²SCAN", "starting_structure": "a guess, made by putting other elements into another crystal's structure, and relaxing or resizing it with learned potentials"}, "values": {"infrared_active_lines": 21, "strongest_line_cm-1": 502, "its_intensity_km_per_mol": 1861, "total_intensity_km_per_mol": 11276, "highest_polar_longitudinal_frequency_cm-1": 846, "lines": [{"frequency_cm-1": 41, "symmetry": "E2u", "relative_intensity": null, "raman_active": false, "kinetic_energy": "Ta 37%, Ba 37%, O 18%"}, {"frequency_cm-1": 61, "symmetry": "E2g", "relative_intensity": null, "raman_active": true, "kinetic_energy": "Ba 76%"}, {"frequency_cm-1": 82, "symmetry": "A2u (∥ c)", "relative_intensity": 8, "raman_active": false, "kinetic_energy": "Ba 79%"}, {"frequency_cm-1": 84, "symmetry": "B1g", "relative_intensity": null, "raman_active": false, "kinetic_energy": "Ba 95%"}, {"frequency_cm-1": 86, "symmetry": "E1u (⊥ c)", "relative_intensity": 2, "raman_active": false, "kinetic_energy": "Ba 76%, Ta 15%"}, {"frequency_cm-1": 87, "symmetry": "B2u", "relative_intensity": null, "raman_active": false, "kinetic_energy": "Ba 73%, Ta 18%"}, {"frequency_cm-1": 90, "symmetry": "E1g", "relative_intensity": null, "raman_active": true, "kinetic_energy": "Ba 80%"}, {"frequency_cm-1": 95, "symmetry": "A2u (∥ c)", "relative_intensity": 2, "raman_active": false, "kinetic_energy": "Ba 91%"}, {"frequency_cm-1": 98, "symmetry": "E2u", "relative_intensity": null, "raman_active": false, "kinetic_energy": "Ba 53%, O 38%"}, {"frequency_cm-1": 101, "symmetry": "B1g", "relative_intensity": null, "raman_active": false, "kinetic_energy": "Ba 83%"}, {"frequency_cm-1": 102, "symmetry": "A1g", "relative_intensity": null, "raman_active": true, "kinetic_energy": "Ba 99%"}, {"frequency_cm-1": 107, "symmetry": "E1u (⊥ c)", "relative_intensity": 5, "raman_active": false, "kinetic_energy": "Ba 66%, O 34%"}, {"frequency_cm-1": 107, "symmetry": "E2g", "relative_intensity": null, "raman_active": true, "kinetic_energy": "Ba 92%"}, {"frequency_cm-1": 108, "symmetry": "B2u", "relative_intensity": null, "raman_active": false, "kinetic_energy": "Ba 98%"}, {"frequency_cm-1": 118, "symmetry": "B2u", "relative_intensity": null, "raman_active": false, "kinetic_energy": "Ta 64%, Ba 26%"}, {"frequency_cm-1": 118, "symmetry": "E2u", "relative_intensity": null, "raman_active": false, "kinetic_energy": "Ba 47%, O 43%"}, {"frequency_cm-1": 119, "symmetry": "A2u (∥ c)", "relative_intensity": 4, "raman_active": false, "kinetic_energy": "Ba 77%"}, {"frequency_cm-1": 127, "symmetry": "E1u (⊥ c)", "relative_intensity": 7, "raman_active": false, "kinetic_energy": "Ba 54%, O 45%"}, {"frequency_cm-1": 128, "symmetry": "B1u", "relative_intensity": null, "raman_active": false, "kinetic_energy": "O 100%"}, {"frequency_cm-1": 131, "symmetry": "E1u (⊥ c)", "relative_intensity": 20, "raman_active": false, "kinetic_energy": "Ba 52%, O 24%, Rh 17%"}, {"frequency_cm-1": 136, "symmetry": "E2u", "relative_intensity": null, "raman_active": false, "kinetic_energy": "Ba 61%, O 22%"}, {"frequency_cm-1": 137, "symmetry": "E1g", "relative_intensity": null, "raman_active": true, "kinetic_energy": "O 30%, Ta 26%, Rh 24%"}, {"frequency_cm-1": 140, "symmetry": "E2g", "relative_intensity": null, "raman_active": true, "kinetic_energy": "Rh 33%, Ba 30%, O 20%"}, {"frequency_cm-1": 150, "symmetry": "B1g", "relative_intensity": null, "raman_active": false, "kinetic_energy": "Rh 55%, Ba 18%, Ta 16%"}, {"frequency_cm-1": 164, "symmetry": "A1u", "relative_intensity": null, "raman_active": false, "kinetic_energy": "O 100%"}, {"frequency_cm-1": 172, "symmetry": "A2g", "relative_intensity": null, "raman_active": false, "kinetic_energy": "O 100%"}, {"frequency_cm-1": 184, "symmetry": "E1u (⊥ c)", "relative_intensity": 20, "raman_active": false, "kinetic_energy": "Rh 36%, Ta 33%, O 21%"}, {"frequency_cm-1": 187, "symmetry": "A2u (∥ c)", "relative_intensity": 5, "raman_active": false, "kinetic_energy": "Rh 46%, Ta 33%"}, {"frequency_cm-1": 197, "symmetry": "E2g", "relative_intensity": null, "raman_active": true, "kinetic_energy": "O 38%, Ta 38%, Rh 22%"}, {"frequency_cm-1": 198, "symmetry": "A1g", "relative_intensity": null, "raman_active": true, "kinetic_energy": "Ta 84%"}, {"frequency_cm-1": 215, "symmetry": "E2u", "relative_intensity": null, "raman_active": false, "kinetic_energy": "O 37%, Ta 36%, Rh 25%"}, {"frequency_cm-1": 227, "symmetry": "B1g", "relative_intensity": null, "raman_active": false, "kinetic_energy": "Ta 69%, Rh 21%"}, {"frequency_cm-1": 228, "symmetry": "B2g", "relative_intensity": null, "raman_active": false, "kinetic_energy": "O 100%"}, {"frequency_cm-1": 242, "symmetry": "E1g", "relative_intensity": null, "raman_active": true, "kinetic_energy": "Ta 54%, Rh 39%"}, {"frequency_cm-1": 246, "symmetry": "E1u (⊥ c)", "relative_intensity": 81, "raman_active": false, "kinetic_energy": "O 88%"}, {"frequency_cm-1": 247, "symmetry": "B1u", "relative_intensity": null, "raman_active": false, "kinetic_energy": "O 100%"}, {"frequency_cm-1": 276, "symmetry": "E2g", "relative_intensity": null, "raman_active": true, "kinetic_energy": "O 66%, Ta 32%"}, {"frequency_cm-1": 280, "symmetry": "E2u", "relative_intensity": null, "raman_active": false, "kinetic_energy": "O 76%, Rh 24%"}, {"frequency_cm-1": 286, "symmetry": "A1u", "relative_intensity": null, "raman_active": false, "kinetic_energy": "O 100%"}, {"frequency_cm-1": 287, "symmetry": "E1u (⊥ c)", "relative_intensity": 38, "raman_active": false, "kinetic_energy": "O 96%"}, {"frequency_cm-1": 292, "symmetry": "E2u", "relative_intensity": null, "raman_active": false, "kinetic_energy": "O 79%, Rh 18%"}, {"frequency_cm-1": 294, "symmetry": "A2g", "relative_intensity": null, "raman_active": false, "kinetic_energy": "O 100%"}, {"frequency_cm-1": 298, "symmetry": "E1g", "relative_intensity": null, "raman_active": true, "kinetic_energy": "O 74%, Rh 20%"}, {"frequency_cm-1": 309, "symmetry": "B1u", "relative_intensity": null, "raman_active": false, "kinetic_energy": "O 100%"}, {"frequency_cm-1": 333, "symmetry": "B2u", "relative_intensity": null, "raman_active": false, "kinetic_energy": "Rh 79%"}, {"frequency_cm-1": 333, "symmetry": "A1g", "relative_intensity": null, "raman_active": true, "kinetic_energy": "Rh 78%"}, {"frequency_cm-1": 338, "symmetry": "A2u (∥ c)", "relative_intensity": 75, "raman_active": false, "kinetic_energy": "O 77%"}, {"frequency_cm-1": 350, "symmetry": "E2g", "relative_intensity": null, "raman_active": true, "kinetic_energy": "O 96%"}, {"frequency_cm-1": 362, "symmetry": "E1g", "relative_intensity": null, "raman_active": true, "kinetic_energy": "O 96%"}, {"frequency_cm-1": 371, "symmetry": "E1u (⊥ c)", "relative_intensity": 21, "raman_active": false, "kinetic_energy": "O 85%, Rh 15%"}, {"frequency_cm-1": 381, "symmetry": "E2g", "relative_intensity": null, "raman_active": true, "kinetic_energy": "O 87%"}, {"frequency_cm-1": 401, "symmetry": "B2u", "relative_intensity": null, "raman_active": false, "kinetic_energy": "O 92%"}, {"frequency_cm-1": 405, "symmetry": "A2u (∥ c)", "relative_intensity": 0, "raman_active": false, "kinetic_energy": "O 100%"}, {"frequency_cm-1": 409, "symmetry": "B1g", "relative_intensity": null, "raman_active": false, "kinetic_energy": "O 94%"}, {"frequency_cm-1": 410, "symmetry": "E2u", "relative_intensity": null, "raman_active": false, "kinetic_energy": "O 100%"}, {"frequency_cm-1": 411, "symmetry": "E1u (⊥ c)", "relative_intensity": 0, "raman_active": false, "kinetic_energy": "O 99%"}, {"frequency_cm-1": 422, "symmetry": "B2u", "relative_intensity": null, "raman_active": false, "kinetic_energy": "O 88%"}, {"frequency_cm-1": 429, "symmetry": "A1g", "relative_intensity": null, "raman_active": true, "kinetic_energy": "O 85%"}, {"frequency_cm-1": 454, "symmetry": "E2u", "relative_intensity": null, "raman_active": false, "kinetic_energy": "O 90%", "motion": "stretches Rh–O"}, {"frequency_cm-1": 455, "symmetry": "E1g", "relative_intensity": null, "raman_active": true, "kinetic_energy": "O 90%", "motion": "stretches Rh–O"}, {"frequency_cm-1": 498, "symmetry": "A2u (∥ c)", "relative_intensity": 58, "raman_active": false, "kinetic_energy": "O 85%", "motion": "stretches Rh–O"}, {"frequency_cm-1": 502, "symmetry": "E1u (⊥ c)", "relative_intensity": 100, "raman_active": false, "kinetic_energy": "O 88%", "motion": "stretches Rh–O"}, {"frequency_cm-1": 508, "symmetry": "E2g", "relative_intensity": null, "raman_active": true, "kinetic_energy": "O 87%", "motion": "stretches Rh–O"}, {"frequency_cm-1": 545, "symmetry": "E2u", "relative_intensity": null, "raman_active": false, "kinetic_energy": "O 100%", "motion": "stretches Ta–O"}, {"frequency_cm-1": 546, "symmetry": "B1g", "relative_intensity": null, "raman_active": false, "kinetic_energy": "O 84%, Rh 15%", "motion": "stretches Rh–O"}, {"frequency_cm-1": 550, "symmetry": "E1u (⊥ c)", "relative_intensity": 31, "raman_active": false, "kinetic_energy": "O 99%", "motion": "stretches Ta–O"}, {"frequency_cm-1": 589, "symmetry": "B2u", "relative_intensity": null, "raman_active": false, "kinetic_energy": "O 94%", "motion": "stretches Rh–O"}, {"frequency_cm-1": 590, "symmetry": "A1g", "relative_intensity": null, "raman_active": true, "kinetic_energy": "O 95%", "motion": "stretches Rh–O"}, {"frequency_cm-1": 617, "symmetry": "A2u (∥ c)", "relative_intensity": 65, "raman_active": false, "kinetic_energy": "O 96%", "motion": "stretches Ta–O"}, {"frequency_cm-1": 671, "symmetry": "E1g", "relative_intensity": null, "raman_active": true, "kinetic_energy": "O 97%", "motion": "stretches Ta–O and Rh–O"}, {"frequency_cm-1": 675, "symmetry": "E2u", "relative_intensity": null, "raman_active": false, "kinetic_energy": "O 98%", "motion": "stretches Ta–O and Rh–O"}, {"frequency_cm-1": 681, "symmetry": "E2g", "relative_intensity": null, "raman_active": true, "kinetic_energy": "O 98%", "motion": "stretches Ta–O and Rh–O"}, {"frequency_cm-1": 684, "symmetry": "E1u (⊥ c)", "relative_intensity": 64, "raman_active": false, "kinetic_energy": "O 98%", "motion": "stretches Ta–O and Rh–O"}, {"frequency_cm-1": 730, "symmetry": "B2u", "relative_intensity": null, "raman_active": false, "kinetic_energy": "O 93%", "motion": "stretches Ta–O"}, {"frequency_cm-1": 797, "symmetry": "B1g", "relative_intensity": null, "raman_active": false, "kinetic_energy": "O 97%", "motion": "stretches Ta–O and Rh–O"}, {"frequency_cm-1": 800, "symmetry": "A1g", "relative_intensity": null, "raman_active": true, "kinetic_energy": "O 97%", "motion": "stretches Ta–O and Rh–O"}, {"frequency_cm-1": 846, "symmetry": "A2u (∥ c)", "relative_intensity": 0, "raman_active": false, "kinetic_energy": "O 100%", "motion": "stretches Ta–O"}, {"frequency_cm-1": 847, "symmetry": "B2u", "relative_intensity": null, "raman_active": false, "kinetic_energy": "O 100%", "motion": "stretches Ta–O"}]}, "ground_state": {"method": "r²SCAN", "program": "dft", "energy_above_hull_meV_per_atom": 0, "magnetic_order": "none"}, "notes_on_the_results": {"notes": ["By symmetry, the optical modes are 6A1g + 7E1g + 9E2g, seen in Raman spectra alone; 9A2u + 12E1u, seen in infrared spectra alone; and 2A1u + 2A2g + 7B1g + 3B1u + B2g + 9B2u + 11E2u, seen in neither.", "The second strongest line, at 246 cm⁻¹, is 81% as strong as the strongest, so a small error could make them change places.", "The Born charges, as means over directions and each element's atoms, are 2.94 for Ba, 1.90 for Rh, 7.79 for Ta and −2.59 for O. A line's dipole needn't follow from the mean Born charges, since their principal values run from 1.62 to 2.48 for Rh and from −5.94 to −1.22 for O."]}, "run_times": {"this_property": ["r²SCAN DFPT Γ-point phonons, permittivity and Born charges with their ground state (40 atoms, 50 k-points, further k-points of its own for the field's response): 5.4 min on 16 vCPUs (Intel Xeon)."]}}